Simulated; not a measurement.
{"material": "Fddd Sc₂Se₃(001) on Fm-3m BaS(100)", "family": "junctions of semiconductors and insulators", "design": {"substrate": "BaS", "film": "Sc2Se3", "fit": 1}, "method": "One abrupt interface between two stoichiometric slabs in vacuum, at 0 K, with the film strained to the substrate. Indices are on the axes of each space group's standard setting. Each crystal was relaxed beforehand in r²SCAN+rVV10 in VASP. The learned potential PET-MAD ranked its faces and endings, and with D3 chose the arrangement, and but for magnetic metals and some other magnets set the film's thinning and inner displacements and each slab's far face, which DFT holds as they are. r²SCAN+rVV10 in our DFT code (PAW, 480 eV, dipole correction) relaxed up to 6 Å on each side of the interface, and the same atoms of each slab alone, for up to three pairs of endings. The values are those of the pair with the highest work of separation less the cost of its two cuts, which is the potential's less what the bare slabs gain in DFT. Band edges are those of the unstrained bulk crystals in HSE06, plus any spin–orbit shift from r²SCAN in VASP, lined up by the atoms' potentials in each slab's middle, and followed to the interface along any field there.", "check_against_measurements": {"summary": "The valence offsets were compared with published measurements on 103 pairs, whatever face was measured, and the conduction offsets on 40, many of them derived from measured gaps. They were 0.91 and 0.93 eV off (root mean square). Half of the valence offsets were within 0.38 eV, but 19 missed by over 1 eV, and the worst by 3.9 eV. Sorted afterwards, those with a face that is said to be made neutral by a partly filled plane, or with a warning of a field, did no better than predicting no change, and those with a gap of over 6 eV were about 1.2 eV off. The work and the dipole are unchecked. About a fifth of the library was added after this comparison: most of its magnets, ordered alloys and semimetals, every crystal of over 24 atoms, and those with Pr, Nd or a noble gas.", "properties": {"valence offset": {"bar": "missed, with a mean error in a change of 0.92 eV, against a bar of 0.35 and 1.76 for predicting no change", "least_change_taken_as_resolved": "0.95 eV"}, "conduction offset": {"bar": "missed, with a mean error in a change of 0.70 eV, against a bar of 0.35 and 1.42 for predicting no change", "least_change_taken_as_resolved": "0.95 eV"}}}, "known_limit": "Our DFT code often warns that a k-mesh, which is shifted off Γ, lacks the crystal's symmetry. For 107 bulk crystals with that warning, the HSE06 gaps were within 0.1 eV of VASP's. Its effect on the slabs is untested.", "warnings": ["Nothing tests how far the two crystals would react in time, or whether this interface could be grown. Other faces, endings or oxygen contents can give very different values."], "substrate": {"formula": "BaS", "space_group": "Fm-3m", "lattice_lengths_A": [6.388, 6.388, 6.388], "face": "(100)", "cells_in_the_ending": 1, "outer_planes_before_relaxing": "BaS, BaS at 3.2 Å", "on_the_relaxed_bare_face": "each element's outermost atom lies at a depth of 0.0 Å for Ba and 0.0 Å for S", "hse06_gap_eV": 3.07, "r2scan_rvv10_gap_without_spin_orbit_coupling_eV": 2.5, "spin_orbit_coupling_included": true, "bare_ionisation_energy_eV": 4.92, "bare_electron_affinity_eV": 1.86}, "film": {"formula": "Sc2Se3", "space_group": "Fddd", "lattice_lengths_A": [7.689, 10.84, 23.003], "face": "(001)", "cells_in_the_ending": 1, "outer_planes_before_relaxing": "ScSe₂, Sc₂Se₂ at 1.9 Å", "on_the_relaxed_bare_face": "each element's outermost atom lies at a depth of 0.0 Å for Se and 0.3 Å for Sc", "note": "The lattice lengths are the unstrained crystal's, and the bare levels the strained film's.", "hse06_gap_eV": 1.25, "r2scan_rvv10_gap_without_spin_orbit_coupling_eV": 0.9, "spin_orbit_coupling_included": true, "bare_ionisation_energy_eV": 5.4, "bare_electron_affinity_eV": 4.15}, "fit": "3 cells of Sc₂Se₃(001) on 6 of BaS(100), with [110] along [001], in 122.4 Å² and 192 atoms; the film is strained by +1.9% and −3.9% in the plane and +0.6% along its normal", "values": {"valence_offset_eV": 0.57, "conduction_offset_eV": -1.24, "work_of_separation_J_per_m2": 0.59, "shortest_distance_across_A": 2.56, "interface_dipole_eV": 1.05, "alignment": "straddling (type I), with the lower conduction edge in Sc₂Se₃ and the higher valence edge in Sc₂Se₃"}, "standard_errors": {}, "definitions": {"valence_offset_eV": "The film's valence edge less the substrate's.", "conduction_offset_eV": "The film's conduction edge less the substrate's.", "work_of_separation_J_per_m2": "The energy to part the interface into two relaxed slabs, with the film still strained.", "shortest_distance_across_A": "The shortest distance between an atom of the substrate and one of the film.", "interface_dipole_eV": "How far joining raises the film's levels against the substrate's, from where a common vacuum level puts them."}, "search": ["the learned potential PET-MAD, with D3's dispersion, relaxed 32 placings, and has a work of separation of 0.62 J/m² for this one", "BaS ends, before relaxing and in one cell of its face, in BaS, BaS at 3.2 Å", "Sc₂Se₃ ends, before relaxing and in one cell of its face, in ScSe₂, Sc₂Se₂ at 1.9 Å"], "other_endings": [], "bonding": "shortest distance across 2.56 Å (Sc–S, the film's atom first); contacts within 1.17 times their covalent radii and 0.7 Å of both atoms' shortest: Sc–S 1.6 per nm² at 2.56 Å, Se–Ba 6.5 per nm² at 3.30–3.80 Å, Sc–Ba 0.8 per nm² at 3.69 Å", "structure": {"cell_A": [[4.517, 4.517, 0.0], [-13.551, 13.551, 0.0], [0.0, 0.0, 53.76]], "symbols": "Ba S Ba S Ba S Ba S Ba S Ba S Ba S Ba S Ba S Ba S Ba S Ba S Ba S Ba S Ba S Ba S Ba S Ba S Ba S Ba S Ba S Ba S Ba S Ba S Ba S Ba S Ba S Ba S Ba S Ba S Ba S Ba S Ba S Ba S Ba S Ba S Sc Se Se Sc Se Se Sc Se Se Sc Sc Se Se Sc Se Se Sc Se Se Sc Sc Se Se Sc Se Se Sc Se Se Sc Sc Se Se Sc Se Se Sc Se Se Sc Sc Se Se Sc Se Se Sc Se Se Sc Sc Se Se Sc Se Se Sc Se Se Sc Sc Se Se Sc Se Se Sc Se Se Sc Sc Se Se Sc Se Se Sc Se Se Sc Sc Se Se Sc Se Se Sc Se Se Sc Sc Se Se Sc Se Se Sc Se Se Sc Sc Se Se Sc Se Se Sc Se Se Sc Sc Se Se Sc Se Se Sc Se Se Sc", "substrate_atoms": 72, "positions_from_the_learned_potential_A": [[-6.77, 11.29, 6.86], [-9.03, 9.04, 6.86], [-9.03, 9.04, 10.0], [-6.77, 11.3, 9.99], [-6.78, 11.29, 13.2], [-4.52, 13.55, 13.2], [-4.52, 13.55, 16.4], [-6.78, 11.29, 16.4], [-6.78, 11.29, 19.65], [-9.03, 9.04, 19.69], [-9.03, 9.04, 23.02], [-6.77, 11.3, 22.68], [-11.29, 11.29, 6.86], [-9.03, 13.55, 6.86], [-9.03, 13.56, 10.0], [-11.29, 11.3, 9.99], [-6.78, 15.81, 13.2], [-9.03, 13.55, 13.2], [-9.03, 13.55, 16.4], [-6.78, 15.81, 16.4], [-6.86, 15.73, 19.65], [-9.11, 13.46, 19.64], [-9.3, 13.33, 22.88], [-7.15, 15.6, 23.19], [-2.26, 6.78, 6.86], [-4.51, 4.52, 6.86], [-4.51, 4.52, 10.0], [-2.26, 6.78, 9.99], [-2.26, 6.78, 13.2], [-0.0, 9.03, 13.2], [-0.0, 9.03, 16.4], [-2.26, 6.78, 16.4], [-2.22, 6.84, 19.58], [-4.5, 4.62, 19.6], [-4.29, 4.53, 22.88], [-2.08, 6.88, 22.59], [-6.77, 6.78, 6.86], [-4.51, 9.04, 6.86], [-4.51, 9.04, 10.0], [-6.77, 6.78, 9.99], [-2.26, 11.29, 13.2], [-4.52, 9.03, 13.2], [-4.52, 9.03, 16.4], [-2.26, 11.29, 16.4], [-6.69, 6.86, 19.65], [-4.44, 9.13, 19.64], [-4.24, 9.26, 22.87], [-6.4, 7.0, 23.2], [-11.29, 15.81, 6.86], [-13.55, 13.55, 6.86], [0.0, 0.0, 10.0], [2.26, 2.26, 9.99], [2.26, 2.26, 13.2], [0.0, 0.0, 13.2], [0.0, 0.0, 16.4], [2.26, 2.26, 16.4], [-11.33, 15.75, 19.57], [-9.05, 17.97, 19.6], [4.29, 4.51, 22.88], [2.08, 2.16, 22.58], [-2.26, 2.26, 6.86], [0.0, 4.52, 6.86], [0.0, 4.52, 10.0], [-2.26, 2.26, 9.99], [2.26, 6.78, 13.2], [-0.0, 4.52, 13.2], [-0.0, 4.52, 16.4], [2.26, 6.78, 16.4], [2.26, 6.77, 19.52], [0.0, 4.52, 19.5], [0.01, 4.51, 22.56], [-2.26, 2.27, 22.51], [-9.04, 9.07, 46.53], [-6.53, 9.42, 46.9], [-7.03, 13.23, 46.9], [-6.78, 11.33, 45.02], [-9.42, 11.0, 44.88], [-4.14, 11.66, 44.88], [-6.03, 7.56, 45.04], [-7.14, 13.18, 43.06], [-6.42, 9.46, 43.07], [-9.04, 9.07, 42.97], [-6.78, 11.33, 41.11], [-4.15, 11.73, 41.09], [-9.41, 10.92, 41.09], [-9.79, 12.83, 39.22], [-6.42, 9.47, 39.18], [-7.13, 13.18, 39.18], [-9.03, 9.07, 39.17], [-9.43, 10.97, 37.3], [-4.12, 11.68, 37.3], [-6.78, 11.33, 37.25], [-9.79, 12.83, 35.35], [-7.13, 13.19, 35.3], [-6.42, 9.46, 35.3], [-7.53, 15.09, 33.43], [-4.12, 11.68, 33.41], [-9.43, 10.98, 33.41], [-6.78, 11.32, 33.38], [-6.4, 9.41, 31.51], [-7.16, 13.24, 31.51], [-3.76, 9.82, 31.48], [-7.48, 15.11, 29.57], [-9.39, 11.0, 29.54], [-4.16, 11.65, 29.55], [-9.04, 9.07, 27.65], [-7.13, 13.31, 27.57], [-6.43, 9.34, 27.57], [-3.85, 9.77, 27.61], [-4.28, 11.67, 25.8], [-9.27, 10.98, 25.79], [-7.39, 15.26, 25.72], [-3.02, 6.06, 46.53], [-0.51, 6.41, 46.9], [-5.53, 5.7, 46.9], [-0.76, 8.32, 45.02], [-3.39, 7.99, 44.88], [-2.64, 4.13, 44.88], [-0.01, 4.55, 45.04], [-5.63, 5.66, 43.06], [-0.39, 6.45, 43.07], [-3.01, 6.06, 42.97], [-0.75, 8.31, 41.11], [-2.64, 4.21, 41.09], [-3.39, 7.91, 41.09], [-3.77, 9.82, 39.22], [-0.4, 6.46, 39.18], [-5.63, 5.65, 39.18], [-3.01, 6.06, 39.17], [-3.41, 7.96, 37.3], [-2.61, 4.15, 37.3], [-0.75, 8.32, 37.25], [-3.76, 9.82, 35.35], [-5.63, 5.66, 35.3], [-0.4, 6.45, 35.3], [-6.02, 7.56, 33.43], [-2.62, 4.15, 33.41], [-3.41, 7.96, 33.41], [-0.75, 8.31, 33.38], [-0.37, 6.4, 31.51], [-5.65, 5.71, 31.51], [-2.26, 2.29, 31.48], [-6.07, 7.54, 29.57], [-3.44, 7.93, 29.53], [-2.63, 4.16, 29.55], [-3.09, 6.07, 27.61], [-1.19, 10.12, 27.59], [-0.4, 6.52, 27.8], [-2.26, 2.3, 27.66], [-2.48, 4.19, 25.73], [-3.54, 7.88, 25.75], [-6.17, 7.38, 25.72], [3.01, 3.05, 46.53], [-8.04, 16.95, 46.9], [0.49, 2.69, 46.9], [0.75, 0.79, 45.02], [2.63, 4.98, 44.88], [-10.17, 14.67, 44.88], [-7.53, 15.09, 45.04], [0.39, 2.65, 43.06], [-12.44, 12.48, 43.07], [3.01, 3.04, 42.97], [0.75, 0.79, 41.11], [-10.17, 14.75, 41.09], [2.64, 4.9, 41.09], [-2.26, 2.29, 39.22], [-12.44, 12.48, 39.18], [0.4, 2.64, 39.18], [3.01, 3.05, 39.17], [2.61, 4.95, 37.3], [-10.14, 14.69, 37.3], [0.75, 0.79, 37.25], [-2.26, 2.29, 35.35], [0.4, 2.65, 35.3], [-12.45, 12.48, 35.3], [0.0, 4.55, 33.43], [-10.14, 14.69, 33.41], [2.61, 4.95, 33.41], [0.75, 0.78, 33.38], [-12.42, 12.42, 31.51], [0.37, 2.7, 31.51], [-9.79, 12.83, 31.48], [0.0, 4.55, 29.7], [2.63, 4.94, 29.54], [-10.11, 14.72, 29.53], [-10.47, 16.58, 27.61], [0.39, 2.58, 27.79], [-12.37, 12.53, 27.58], [-9.7, 12.88, 27.61], [-10.02, 14.77, 25.74], [2.46, 4.9, 25.72], [-0.01, 4.56, 26.27]], "relaxed_positions_A": [[-6.77, 11.29, 6.86], [-9.03, 9.04, 6.86], [-9.03, 9.04, 10.0], [-6.77, 11.3, 9.99], [-6.78, 11.29, 13.2], [-4.52, 13.55, 13.2], [-4.52, 13.55, 16.4], [-6.78, 11.29, 16.4], [-6.78, 11.3, 19.65], [-9.03, 9.04, 19.71], [-9.03, 9.04, 23.01], [-6.77, 11.3, 22.69], [-11.29, 11.29, 6.86], [-9.03, 13.55, 6.86], [-9.03, 13.56, 10.0], [-11.29, 11.3, 9.99], [-6.78, 15.81, 13.2], [-9.03, 13.55, 13.2], [-9.03, 13.55, 16.4], [-6.78, 15.81, 16.4], [-6.86, 15.73, 19.62], [-9.11, 13.46, 19.65], [-9.31, 13.33, 22.86], [-7.16, 15.59, 23.21], [-2.26, 6.78, 6.86], [-4.51, 4.52, 6.86], [-4.51, 4.52, 10.0], [-2.26, 6.78, 9.99], [-2.26, 6.78, 13.2], [0.0, 9.03, 13.2], [0.0, 9.03, 16.4], [-2.26, 6.78, 16.4], [-2.21, 6.85, 19.57], [-4.5, 4.62, 19.6], [-4.28, 4.54, 22.86], [-2.07, 6.9, 22.59], [-6.77, 6.78, 6.86], [-4.51, 9.04, 6.86], [-4.51, 9.04, 10.0], [-6.77, 6.78, 9.99], [-2.26, 11.29, 13.2], [-4.52, 9.03, 13.2], [-4.52, 9.03, 16.4], [-2.26, 11.29, 16.4], [-6.69, 6.86, 19.62], [-4.44, 9.13, 19.65], [-4.24, 9.27, 22.85], [-6.39, 7.02, 23.21], [-11.29, 15.81, 6.86], [-13.55, 13.55, 6.86], [0.0, 0.0, 10.0], [2.26, 2.26, 9.99], [2.26, 2.26, 13.2], [0.0, 0.0, 13.2], [0.0, 0.0, 16.4], [2.26, 2.26, 16.4], [-11.34, 15.74, 19.57], [-9.06, 17.97, 19.61], [4.28, 4.51, 22.86], [2.07, 2.15, 22.59], [-2.26, 2.26, 6.86], [0.0, 4.52, 6.86], [0.0, 4.52, 10.0], [-2.26, 2.26, 9.99], [2.26, 6.78, 13.2], [0.0, 4.52, 13.2], [0.0, 4.52, 16.4], [2.26, 6.78, 16.4], [2.26, 6.78, 19.51], [-0.0, 4.52, 19.5], [-0.0, 4.52, 22.54], [-2.26, 2.27, 22.51], [-9.04, 9.07, 46.56], [-6.53, 9.42, 46.93], [-7.04, 13.23, 46.92], [-6.78, 11.33, 45.04], [-9.42, 11.0, 44.9], [-4.15, 11.65, 44.9], [-6.03, 7.56, 45.06], [-7.14, 13.18, 43.08], [-6.42, 9.46, 43.09], [-9.04, 9.06, 42.99], [-6.78, 11.32, 41.13], [-4.15, 11.73, 41.11], [-9.41, 10.91, 41.11], [-9.79, 12.83, 39.24], [-6.42, 9.47, 39.2], [-7.13, 13.18, 39.21], [-9.04, 9.07, 39.19], [-9.44, 10.97, 37.32], [-4.12, 11.68, 37.32], [-6.78, 11.32, 37.27], [-9.79, 12.83, 35.37], [-7.13, 13.18, 35.32], [-6.42, 9.46, 35.32], [-7.53, 15.09, 33.45], [-4.12, 11.67, 33.43], [-9.43, 10.97, 33.43], [-6.78, 11.32, 33.4], [-6.4, 9.41, 31.53], [-7.16, 13.24, 31.53], [-3.77, 9.82, 31.5], [-7.49, 15.11, 29.57], [-9.4, 11.01, 29.56], [-4.16, 11.64, 29.56], [-9.04, 9.06, 27.64], [-7.12, 13.3, 27.58], [-6.43, 9.34, 27.58], [-3.85, 9.77, 27.61], [-4.27, 11.67, 25.8], [-9.28, 10.98, 25.8], [-7.39, 15.25, 25.73], [-3.02, 6.06, 46.56], [-0.51, 6.41, 46.93], [-5.53, 5.7, 46.92], [-0.76, 8.31, 45.04], [-3.39, 7.99, 44.9], [-2.64, 4.12, 44.9], [-0.01, 4.55, 45.06], [-5.63, 5.65, 43.08], [-0.4, 6.45, 43.09], [-3.02, 6.05, 42.99], [-0.76, 8.31, 41.13], [-2.64, 4.2, 41.11], [-3.39, 7.9, 41.11], [-3.77, 9.82, 39.24], [-0.4, 6.46, 39.2], [-5.63, 5.65, 39.21], [-3.01, 6.06, 39.19], [-3.41, 7.96, 37.32], [-2.62, 4.15, 37.32], [-0.76, 8.31, 37.27], [-3.77, 9.82, 35.37], [-5.63, 5.66, 35.32], [-0.4, 6.45, 35.32], [-6.02, 7.56, 33.45], [-2.62, 4.15, 33.43], [-3.41, 7.96, 33.43], [-0.76, 8.31, 33.4], [-0.37, 6.4, 31.53], [-5.65, 5.71, 31.53], [-2.26, 2.29, 31.5], [-6.07, 7.53, 29.57], [-3.44, 7.93, 29.55], [-2.63, 4.15, 29.56], [-3.09, 6.07, 27.62], [-1.19, 10.11, 27.61], [-0.4, 6.5, 27.8], [-2.26, 2.29, 27.67], [-2.47, 4.19, 25.74], [-3.54, 7.87, 25.75], [-6.16, 7.39, 25.73], [3.0, 3.05, 46.56], [-8.04, 16.95, 46.93], [0.49, 2.69, 46.92], [0.75, 0.79, 45.04], [2.63, 4.98, 44.9], [-10.17, 14.66, 44.9], [-7.54, 15.09, 45.06], [0.39, 2.64, 43.08], [-12.44, 12.47, 43.09], [3.01, 3.04, 42.99], [0.75, 0.78, 41.13], [-10.17, 14.74, 41.11], [2.64, 4.89, 41.11], [-2.26, 2.29, 39.24], [-12.44, 12.48, 39.2], [0.39, 2.64, 39.21], [3.01, 3.04, 39.19], [2.61, 4.95, 37.32], [-10.14, 14.69, 37.32], [0.75, 0.78, 37.27], [-2.26, 2.29, 35.37], [0.4, 2.64, 35.32], [-12.45, 12.47, 35.32], [-0.0, 4.55, 33.45], [-10.15, 14.69, 33.43], [2.61, 4.95, 33.43], [0.75, 0.78, 33.4], [-12.42, 12.42, 31.53], [0.37, 2.7, 31.53], [-9.79, 12.83, 31.5], [-0.0, 4.55, 29.69], [2.63, 4.95, 29.56], [-10.12, 14.71, 29.55], [-10.47, 16.58, 27.62], [0.39, 2.6, 27.8], [-12.37, 12.53, 27.6], [-9.71, 12.88, 27.61], [-10.02, 14.78, 25.75], [2.47, 4.9, 25.74], [-0.0, 4.55, 26.23]], "largest_force_eV_per_A": 0.051}, "run_times": ["structure search with the learned potential PET-MAD and D3 (192 atoms): 201 s on 16 vCPUs (Intel Xeon).", "r²SCAN+rVV10 potentials and edges of a bulk crystal in our DFT code, 2 runs (2 to 20 atoms): 5 to 9 s each on 16 vCPUs (AMD EPYC).", "HSE06 band edges of a bulk crystal in our DFT code (2 atoms): 8 s on 16 vCPUs (AMD EPYC).", "HSE06 band edges of a bulk crystal in our DFT code (20 atoms): 35 s on 60 vCPUs (AMD EPYC).", "r²SCAN+rVV10 relaxation of a slab in our DFT code, 3 runs (72 to 192 atoms): 77 to 1,136 s each on 16 vCPUs (AMD EPYC, Intel Xeon).", "r²SCAN+rVV10 single point of a slab in our DFT code, 3 runs (72 to 192 atoms): 67 to 578 s each on 16 vCPUs (AMD EPYC)."]}